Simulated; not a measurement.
{"formula": "V3MnRu4", "space_group": "R-3m", "property": "Bader charges", "method": {"name": "r²SCAN, with Bader's analysis of the density", "program": "our DFT code", "known_error": "In our tests on over 100 crystals, our DFT code's and VASP's mean charges of an element differed by 0.01 e in the median, and by about 0.3 e at most, in perchlorates, where our DFT code's match a calculation with all the electrons."}, "notes": ["Sites are numbered by element in the order of the structure's list, and are given only where an element's atoms differ by 0.05 e or more.", "A Bader charge is not an oxidation state: in a salt it's usually smaller, and in an alloy it also counts how the atoms share the space.", "Our own script averages the atoms' charges, and gives any maximum of the density on a bond between two like atoms of a non-metal or metalloid to those atoms.", "Electrons between the atoms, as in an electride, count as an atom's unless the density has a maximum there.", "The remaining notes are on the crystal's structure and ground state.", "r²SCAN can give a metal moments that are too large, or that the real one lacks, and can choose the wrong order."], "structure": {"cell": {"a": 4.24, "c": 20.687}, "sites": [["V", "3a", 0, 0, 0], ["V", "6c", 0, 0, 0.246], ["Mn", "3b", 0, 0, 0.5], ["Ru", "6c", 0, 0, 0.121], ["Ru", "6c", 0, 0, 0.3712]], "relaxed_in": "r²SCAN", "starting_structure": "a guess, made by putting other elements into another crystal's structure, and relaxing or resizing it with learned potentials"}, "values": {"mean_charges_e": {"V": 1.15, "Mn": 0.62, "Ru": -1.02}, "charges_of_unlike_sites_e": {"Ru1": -1.06, "Ru2": -0.98}, "mean_basin_volumes_Å3": {"V": 9.2, "Mn": 10.4, "Ru": 17.3}}, "ground_state": {"method": "r²SCAN", "program": "our DFT code", "energy_above_hull_meV_per_atom": 0, "magnetic_order": "antiferromagnetic"}, "run_times": {"this_property": ["Our DFT code, r²SCAN single point with Bader charges (16 atoms, 432 k-points, spin-polarised): 29 s on 16 vCPUs (AMD EPYC)."]}}